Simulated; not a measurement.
{"formula": "Zn4MnTe5", "space_group": "Cm", "property": "surface energy and band edges", "of": {"face": "(2 0 -1)", "terminations": ["Te, with Zn at 0.37 Å, Te at 1.42 Å and Zn at 1.77 Å beneath it as cut", "Zn, with Te at 0.32 Å, Zn at 1.42 Å, Te at 1.78 Å and Mn at 2.83 Å beneath it as cut"]}, "method": {"name": "r²SCAN+rVV10 on a slab", "program": "dft"}, "notes": ["The cut breaks 7.4 Zn–Te (2.63 to 2.64 Å) bonds per nm², for the two new faces together.", "The slab's two sides differ, so its energy and stress are their means, and any pair of numbers is in the order of the terminations.", "The slab is bare and stoichiometric. A learned potential (PET-OMat) chose its cut.", "The values leave out spin–orbit coupling.", "The remaining notes are on the crystal's structure and ground state.", "Without a U, the gap in r²SCAN+rVV10 of a compound with moments on an open d shell can be several times too narrow.", "With spin–orbit coupling a gap in r²SCAN+rVV10 is usually too narrow, so it needn't be nearer the real one than the gap without.", "r²SCAN+rVV10 can choose the wrong magnetic order, or give one to a crystal that really has none."], "caution": "Some of these results are doubtful; see the notes after them.", "values": {"mean_surface_energy_J_per_m2": null, "ionisation_energy_eV": null, "electron_affinity_eV": null}, "structure": {"cell": {"a": 14.362, "b": 4.313, "c": 10.618, "beta": 119.38}, "sites": [["Zn", "2a", 0, 0, 0], ["Zn", "2a", 0.1998, 0, 0.7959], ["Zn", "2a", 0.403, 0, 0.6063], ["Zn", "2a", 0.6041, 0, 0.4026], ["Mn", "2a", 0.802, 0, 0.2013], ["Te", "2a", 0.0065, 0, 0.2525], ["Te", "2a", 0.1969, 0, 0.0425], ["Te", "2a", 0.4003, 0, 0.8526], ["Te", "2a", 0.6002, 0, 0.6486], ["Te", "2a", 0.8039, 0, 0.458]], "relaxed_in": "r²SCAN+rVV10", "starting_structure": "a guess, made by putting other elements into another crystal's structure, and relaxing or resizing it with learned potentials", "slab": {"atoms": 60, "thickness_A": 21.1, "surface_cell": {"a": 8.63, "b": 9.7, "gamma": 77.2}}}, "ground_state": {"method": "r²SCAN+rVV10", "program": "dft", "energy_above_hull_meV_per_atom": 11, "magnetic_order": "antiferromagnetic"}, "notes_on_the_results": {"notes": ["As cut, the slab has an electric field inside, from a polar cut or from charge that passes between its sides, and it wasn't relaxed. Another termination of this face needn't have one. Such a field tilts a slab's levels, and makes its energy depend on its thickness. So its figures are unreliable, and none is given as a value.", "The remaining notes are on the crystal's structure and ground state.", "The ground state's band edges weren't searched for again with spin–orbit coupling, so its gap with that may be too wide."], "on_the_method": {"known_error": "None applies, since it gives no value."}}, "run_times": {"this_property": ["The learned potential PET-OMat, first guess at the structure, which DFT may not use (20 atoms): 7 s on 4 vCPUs (AMD EPYC).", "The learned potential PET-OMat, screening and relaxations of candidate slabs, 8 runs: from 8 s (at most 96 atoms) to 4.2 min (at most 96 atoms, 12 faces) on 16 vCPUs, summing to 11 min.", "r²SCAN+rVV10 relaxation in a fixed cell, 3 runs (100 atoms, 2 k-points, spin-polarised, cell with vacuum, 4 steps): 1.7 to 6.5 min each on 16 vCPUs, summing to 9.9 min.", "r²SCAN+rVV10 relaxation in a fixed cell, 3 runs (160 atoms, 2 k-points, spin-polarised, cell with vacuum): from 3.9 min to 6.5 min (both of those: 4 steps) on 32 vCPUs (Intel Xeon), summing to 15 min.", "r²SCAN+rVV10 single point, 28 runs (spin-polarised): from 13 s (20 atoms, 24 k-points) to 17 min (60 atoms, 35 k-points, cell with vacuum) on 16 vCPUs, summing to 2.3 h.", "r²SCAN+rVV10 single point with band energies, 2 runs (spin-polarised): 21 s (20 atoms, 18 k-points, bands at 1 k-point) and 41 min (160 atoms, 2 k-points, bands at 10 k-points, cell with vacuum) on 16 vCPUs (Intel Xeon).", "r²SCAN+rVV10 single point with band energies, 2 runs (160 atoms, spin-polarised, cell with vacuum): 30 min (3 k-points, bands at 11 k-points) and 46 min (4 k-points, bands at 14 k-points) on 32 vCPUs (Intel Xeon).", "HSE06 single point with band energies (20 atoms, 18 k-points, bands at 1 k-point, spin-polarised): 86 s on 32 vCPUs (Intel Xeon).", "HSE06 single point, 3 runs (100 atoms, spin-polarised, cell with vacuum): from 10 min (1 k-point) to 16 min (2 k-points) on 16 vCPUs, summing to 39 min.", "Together these used 114 vCPU-hours.", "These runs were for 8 cuts of its faces together."]}}